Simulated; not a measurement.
{"property": "segregation of a dopant, solute or vacancy to a planar fault", "host": "Ru", "host_structure": "hcp", "fault": "top of the slip by 1/3[1 -1 0 0] on (0 0 0 1)", "guest": "W on a site of Ru", "series": ["Guests on sites of Ru at the top of the slip by 1/3[1 -1 0 0] on (0 0 0 1) in hcp Ru"], "definition": "A segregation energy is that of the cell with the guest at a site, less that with it at the reference, 9.7 Å from the fault's middle. A negative one means that the fault binds the guest. The crystal has slipped by 0.56 of the vector, where its energy is highest, so a negative one lowers the barrier to slip.", "method": "r²SCAN, with plane waves and PAW, in a fixed periodic cell of 120 sites, in which the faults lie 21 Å apart and the guest 9.4 Å from its images. The learned potential PET-MAD, which knows no charge, relaxed 15 starts, with the guest or its neighbours pushed off each site. r²SCAN relaxed every atom, from each ideal site, keeping each start's symmetry, with each atomic plane's centre held sideways. The plane waves faded out smoothly about a cutoff of 450 eV, with Gaussian smearing of 0.2 eV, and energies are taken to zero width. It was relaxed on 4×4×1 k-points, and its energy is on 7×7×2. The DFT code's search for lower electronic states ran on each final structure, on the coarser mesh, and included magnetic ones. PBEsol and RPBE repeated the main sites as single points on r²SCAN's structures, at 360 and 360 eV. The structures were scaled by 0.996 for PBEsol and 1.011 for RPBE, which brings the pure host to that functional's own volume. There is no spin–orbit coupling, and no vibration or temperature. Neighbours are listed out to 3.22 Å, or to 1.22 times the nearest one's distance if that is more.", "known_errors": "These segregation energies haven't been checked against measurements. Wider or longer cells, or denser k-meshes, moved the energies of ten substitutional solutes in nonmagnetic elemental metals by 0.005 eV (5%) on average, and at most by 0.02. Larger cells weren't tried in compounds. A search with three times the starts and no symmetry changed one of 13 cases drawn at random, none of them an interstitial, by over 0.01 eV. That was Ni in TiN, by 0.06, which can leave its site in several directions. A metal's expansion is an estimate, corrected by the finer mesh's stress and a guessed stiffness, and can differ by 0.05 Å from its relaxed structure's.", "doubts": ["Some of these results are doubtful; see the notes after them."], "segregation_energy_on_the_site_nearest_the_fault's_middle_eV": {"r2SCAN": -0.108, "PBEsol": -0.11, "RPBE": -0.083}, "agreement": "The methods agree on the sign. They span 0.027, or 27% of their mean size.", "sites": [{"height_ang": -1.15, "segregation_energy_eV": {"r2SCAN": -0.108, "PBEsol": -0.11, "RPBE": -0.083}, "r2SCAN": {"without_the_guest": {"neighbours_ang": "3 Ru at 2.618, 2 Ru at 2.673, 6 Ru at 2.704, 1 Ru at 3.219", "bader_charge_e": -0.02}, "neighbours_ang": "2 Ru at 2.651, 2 Ru at 2.666, 3 Ru at 2.696, 2 Ru at 2.718, 2 Ru at 2.732, 1 Ru at 3.172", "move_off_the_site_ang": 0.07, "bader_charge_e": 0.86, "segregation_on_the_coarser_mesh_eV": -0.094}}, {"height_ang": -3.25, "segregation_energy_eV": {"r2SCAN": -0.057, "PBEsol": -0.05, "RPBE": -0.052}, "r2SCAN": {"without_the_guest": {"neighbours_ang": "3 Ru at 2.618, 3 Ru at 2.633, 6 Ru at 2.704", "bader_charge_e": 0.02}, "neighbours_ang": "3 Ru at 2.624, 1 Ru at 2.662, 2 Ru at 2.668, 2 Ru at 2.708, 4 Ru at 2.714", "move_off_the_site_ang": 0.03, "bader_charge_e": 0.93, "segregation_on_the_coarser_mesh_eV": -0.044}}, {"height_ang": -5.37, "segregation_energy_eV": {"r2SCAN": 0.021}, "r2SCAN": {"without_the_guest": {"neighbours_ang": "3 Ru at 2.633, 3 Ru at 2.654, 6 Ru at 2.704", "bader_charge_e": 0.0}, "neighbours_ang": "1 Ru at 2.641, 2 Ru at 2.646, 3 Ru at 2.665, 6 Ru at 2.714", "move_off_the_site_ang": 0.0, "bader_charge_e": 0.9, "segregation_on_the_coarser_mesh_eV": 0.017}}, {"height_ang": -7.52, "segregation_energy_eV": {"r2SCAN": 0.032}, "r2SCAN": {"without_the_guest": {"neighbours_ang": "3 Ru at 2.643, 3 Ru at 2.654, 6 Ru at 2.704", "bader_charge_e": -0.01}, "neighbours_ang": "3 Ru at 2.652, 3 Ru at 2.668, 6 Ru at 2.714", "move_off_the_site_ang": 0.0, "bader_charge_e": 0.9, "segregation_on_the_coarser_mesh_eV": 0.028}}, {"height_ang": 9.65, "role": "the reference", "stands_at_eV": 0.0, "r2SCAN": {"without_the_guest": {"neighbours_ang": "3 Ru at 2.636, 3 Ru at 2.643, 6 Ru at 2.704", "bader_charge_e": 0.0}, "neighbours_ang": "3 Ru at 2.649, 3 Ru at 2.655, 6 Ru at 2.714", "move_off_the_site_ang": 0.0, "bader_charge_e": 0.91}}], "change_in_the_fault's_energy_for_each_percent_of_those_sites_mJ_per_m2": {"about": "It's an estimate for dilute guests spread at random, with no segregation. One part sums the energies on the 6 atomic planes of Ru nearest the fault, and is uncertain by about 4.9, from the reference alone. The other is from the fault's own stress, as each per cent changes the lattice by +0.057%, taken as alike along all axes.", "r2SCAN": -6.8, "its_parts": {"from_the_sites": -7.3, "from_the_lattice": 0.5}}, "relaxation_volume_at_the_reference_from_the_cell's_pressure_r2SCAN_ang3": 2.3, "clean_fault_r2SCAN": {"energy_mJ_per_m2": 1026, "expansion_along_the_normal_ang": 0.11, "volume_for_each_site_ang3": 13.57}, "perfect_crystal_r2SCAN": {"space_group": "P6_3/mmc (194)", "unstrained_cell_to_which_the_indices_refer": {"a_ang": 2.704, "b_ang": 2.704, "c_ang": 4.263, "alpha": 90.0, "beta": 90.0, "gamma": 120.0}, "bulk_modulus_at_fixed_shape_and_sites_GPa": 338}, "structures_r2SCAN": {"about": "The atoms are those nearest the guest, in Å from it, with z along the fault's normal.", "cell_ang": [[8.113, -4.684, 0.0], [0.0, 9.368, 0.0], [0.0, 0.874, 21.427]], "at_a_height_of_-1.15_ang": ["W 0.000 0.000 0.000", "Ru -1.386 0.091 2.258", "Ru 1.386 0.091 2.258", "Ru -1.347 -0.775 -2.167", "Ru 1.347 -0.775 -2.167", "Ru 0.000 1.572 -2.188", "Ru -1.340 -2.339 -0.062", "Ru 1.340 -2.339 -0.062", "Ru 1.372 2.345 -0.073", "Ru -1.372 2.345 -0.073", "Ru 2.730 0.009 -0.077", "Ru -2.730 0.009 -0.077", "Ru 0.000 -2.238 2.248", "Ru 0.000 2.431 2.223", "Ru 0.000 -3.119 -2.167", "Ru 2.700 1.563 -2.169", "Ru -2.700 1.563 -2.169", "Ru -2.706 -2.249 2.237", "Ru 2.706 -2.249 2.237", "Ru 0.000 0.004 -4.283", "Ru 2.709 2.446 2.242", "Ru -2.709 2.446 2.242", "Ru 0.000 0.878 4.341", "Ru 4.039 0.101 2.245", "Ru -4.039 0.101 2.245", "Ru -2.704 -3.120 -2.172", "Ru 2.704 -3.120 -2.172", "Ru -1.355 3.906 -2.176", "Ru 0.000 4.680 -0.073", "Ru -4.050 2.349 -0.070"], "at_the_reference": ["W 0.000 0.000 0.000", "Ru 1.359 0.784 2.134", "Ru 0.000 -1.570 2.133", "Ru -1.359 0.784 2.134", "Ru 1.359 0.785 -2.141", "Ru 0.000 -1.570 -2.141", "Ru -1.359 0.785 -2.141", "Ru 1.348 2.355 0.001", "Ru -1.365 -2.346 0.001", "Ru 1.365 -2.346 0.001", "Ru -1.348 2.355 0.001", "Ru 2.715 -0.009 0.002", "Ru -2.715 -0.009 0.002", "Ru -2.704 -1.561 2.127", "Ru 2.704 -1.561 2.127", "Ru 0.000 3.124 2.127", "Ru -2.704 -1.561 -2.133", "Ru 2.704 -1.561 -2.133", "Ru 0.000 3.124 -2.133", "Ru 0.000 0.000 4.250", "Ru 0.000 0.000 -4.268", "Ru 2.705 3.121 2.127", "Ru 4.056 0.782 2.128", "Ru 1.351 -3.903 2.128", "Ru -4.056 0.782 2.128", "Ru -2.705 3.121 2.127", "Ru 4.056 0.782 -2.135", "Ru -4.056 0.782 -2.135", "Ru -2.705 3.122 -2.134", "Ru -1.351 -3.904 -2.135"]}, "notes_on_the_results": {"doubts": ["The two farthest sites differ by 0.032 eV, or 30% of the largest energy near the fault, so the reference is that uncertain."]}, "run_times": ["r²SCAN relaxation of the perfect crystal, in the DFT code (2 atoms): 19 s on 8 vCPUs (AMD EPYC).", "r²SCAN single points of the perfect crystal, in the DFT code (10 atoms): 38 s on 8 vCPUs (AMD EPYC).", "r²SCAN relaxations and single points along a slip, in the DFT code, 2 runs (10 atoms): 110 to 1,107 s each on 16 vCPUs (AMD EPYC).", "a search of a guest's sites and forms on the learned potential PET-MAD (120 atoms): 56 s on 16 vCPUs (AMD EPYC).", "r²SCAN runs of the wide cell without a guest, in the DFT code, 2 runs (120 atoms): 172 to 1,197 s each on 16 vCPUs (AMD EPYC).", "r²SCAN relaxation and single point of a guest at one site, in the DFT code, 5 runs (120 atoms): 2,479 to 3,223 s each on 16 vCPUs (AMD EPYC, Intel Xeon).", "PBEsol search for the perfect crystal's volume, in the DFT code (2 atoms): 7 s on 8 vCPUs (AMD EPYC).", "PBEsol single points on r²SCAN's structures, in the DFT code, 3 runs (120 atoms): 860 to 1,080 s each on 16 vCPUs (AMD EPYC).", "RPBE search for the perfect crystal's volume, in the DFT code (2 atoms): 9 s on 8 vCPUs (AMD EPYC).", "RPBE single points on r²SCAN's structures, in the DFT code, 3 runs (120 atoms): 919 to 1,047 s each on 16 vCPUs (AMD EPYC)."]}